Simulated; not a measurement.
{"formula": "K2ZrAs2S6", "space_group": "P-3", "property": "band gap", "method": {"name": "HSE06, without phonons or spin–orbit coupling, but for the values that name the coupling", "program": "dft", "known_error": "In our tests on 150 semiconductors to which it gave 1 to 4 eV, HSE06 missed the measured gap by 0.3 eV on average, and was up to about 1 eV too narrow in ionic ones."}, "notes": ["HSE06's band edges were sought on its k-mesh, at points where the ground state's bands lie at or near their edges, and where its own levels pointed to a narrower gap. So a place that symmetry doesn't fix is usually taken from those bands, and is only rough.", "Coordinates of k are in the reciprocal axes of the conventional cell."], "values": {"band_gap_eV": 2.57, "gap_type": "indirect", "valence_top_at": "near k = (0.39, −0.18, 0.35)", "conduction_bottom_at": "M", "least_direct_gap_eV": 2.68, "least_direct_gap_at": "near k = (0.38, 0, 0.13)", "band_gap_with_spin_orbit_eV": 2.57}, "structure": {"cell": {"a": 6.74, "c": 7.108}, "sites": [["K", "2d", "1/3", "2/3", 0.413], ["Zr", "1a", 0, 0, 0], ["As", "2d", "1/3", "2/3", 0.9359], ["S", "6g", 0.0955, 0.3388, 0.7787]], "relaxed_in": "r²SCAN+rVV10", "starting_structure": "a guess, made by putting other elements into another crystal's structure, and relaxing or resizing it with learned potentials"}, "ground_state": {"method": "r²SCAN+rVV10", "program": "dft", "energy_above_hull_meV_per_atom": 0, "band_gap_eV": 2.0, "magnetic_order": "none"}, "notes_on_the_results": {"notes": ["Spin–orbit coupling doesn't change the gap in r²SCAN on this structure, and so is taken not to change HSE06's."]}, "run_times": {"this_property": ["HSE06 single point with band energies (11 atoms, 4×4×4 k-mesh, bands at 3 k-points): 21 s on 16 vCPUs (AMD EPYC).", "r²SCAN single point, 2 runs (11 atoms): 6 s (4×4×4 k-mesh) and 8 s (150 k-points) on 4 vCPUs (AMD EPYC).", "r²SCAN single point with band energies, 2 runs (11 atoms, 4×4×4 k-mesh): 14 s (bands at 30 k-points) and 18 s (bands at 49 k-points) on 4 vCPUs (Intel Xeon).", "r²SCAN single point with band energies (11 atoms, 4×4×4 k-mesh, bands at 62 k-points): 7 s on 16 vCPUs (AMD EPYC).", "r²SCAN+SOC single point with band energies (11 atoms, 4×4×4 k-mesh, with a search for the band edges over many further k-points): 10 s on 16 vCPUs (AMD EPYC).", "Together these used 13 vCPU-minutes.", "Of these, the runs added for a study of the band edges with spin–orbit coupling (methods run: r²SCAN, r²SCAN+SOC) used 7.6 vCPU-minutes.", "A calculation may also rest on runs that weren't added for it."]}}